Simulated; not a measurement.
{"film": "amorphous InGaZnO₄ of low density (4.75 g/cm³)", "defect": "one H in an oxygen vacancy", "series": "Single H atoms in oxygen vacancies in amorphous InGaZnO₄ of low density (4.75 g/cm³), from site to site", "method": "Plane-wave PAW DFT in our DFT code, at the one k-point (¼, ¼, ¼) and at the film's own fixed lattice. r²SCAN found the structures, with the middle of a smooth cutoff at 330 eV in the searches and then at 540 eV. HSE06, DD-PBE0 and HISS are single points at those structures, at 510 eV. DD-PBE0 has 1/ε∞ = 0.337 of exact exchange, by the film's calculated ε∞, and HISS is a double range-separated hybrid. An even number of electrons was relaxed without spin, and then tested for a lower magnetic state in r²SCAN, but in the hybrids only at saddles with a narrow gap. \"HSE06, relaxed\" is no single point, but has each structure converged again in HSE06. At each charge DFT relaxed starting structures about the site, and for a full shell that stayed there a learned potential proposed more. The lowest form at the site was taken, which needn't be the lowest in the cell. Where hops were searched, it then settled, step by step, into any lower minimum that it reaches with its electrons kept, either over less than 0.2 eV or, if that minimum is no hop away, by a way no higher than its lowest hop. Values are for the settled form unless they say otherwise. Only forms with the H on metal were searched, and a hydroxyl beside trapped electrons may lie lower. Further electrons count as the defect's if a metal within 4.2 Å of the H has a good share of them, so their trap may be a new bond beside it. Some starts at −1 moved metals or an O by 1 to 3 Å to make room for one, and how fast such a form arises is unknown. The learned potential followed up only the first round of those starts, and only where that gave a new or lower form. A hop moves an O or H by over 1.5 Å to another site, or changes what an H is bonded to. It keeps any trapped electrons at every minimum and saddle on its way, and in r²SCAN has a barrier back of at least 0.15 eV. Its barrier is r²SCAN's highest saddle over the start, with no zero-point energy or correction for images. Where it has several, those within 0.1 eV of that one were tested too, and some lower ones, as where its prefactor is large. Its rate adds the waiting time over any of them that lengthens the wait by a quarter or more in some method. An untested one may still be the slowest. A rate is along that one way, and counts no time in any minimum but the start. A hop's end may fall further. A single hop may be undone, so these aren't the activation energies of diffusion. Climbing-image nudged elastic bands (NEBs) ran towards the likeliest neighbouring minima. A saddle was sought at each hump, and any that converged was relaxed down both sides, until saddles, or NEBs with no hump, joined the two ends, or a few rounds had run. The lowest hops found are given, with each sort of end in turn. Rates are from harmonic transition-state theory with quantum modes and no thermal expansion, times Skodje and Truhlar's tunnelling factor for a parabolic barrier. A prefactor is one saddle's rate divided by exp(−barrier/kT), so it includes the zero-point energy, which the barrier leaves out. Every method's rate has r²SCAN's prefactor, in which any other mode within 15 cm⁻¹ of zero counts as 15. The modes are the whole cell's, at the lower cutoff. Structures and charges are r²SCAN's. In, Ga and Zn count as bonded to O within 2.65, 2.35 and 2.5 Å, and to H within 2.45, 2.2 and 2.25. A bond to O is broken or made if it passes that by 0.15 Å on both sides. Coordinates are in Å from the O, the vacant site, the H or the middle of two H.", "film's_making": "The film is modelled by 8 cubic, periodic and stoichiometric cells of 168 atoms, with no surface and no hydrogen of their own. A learned potential cooled each from a melt, at 10 K/ps from 1,900 to 700 K, in a swollen box that it then released, which left it less dense, with wider voids. r²SCAN relaxed the cells to zero pressure, though a cube keeps a shear stress of about 1 GPa, and aged them: it put a vacancy (neutral, and +2) or a proton at each O, or a hydride beside each metal atom, relaxed, undid that and relaxed again, and kept any form that was over 0.04 eV lower with no O–O or metal–metal bond. A wider search can still find lower ones. A sputtered or ALD film isn't made so, and its structure may differ.", "known_errors": "At 34 sites r²SCAN's search was repeated with twice the effort and another seed. Of their 50 lowest barriers, 37 stayed within 0.05 eV. The rest moved by a median of 24%, and three several-fold, mostly as the defect began in another form. At the full cutoff and with opposite finite differences, 12 hops' r²SCAN prefactors moved by 0.08 of a decade (root mean square; 20%), but the harmonic approximation itself wasn't tested. Converged again in cells eight times as large, in r²SCAN at the lower cutoff, 61 barriers moved by 0.10 eV (root mean square; 12% of their mean), and most where the defect rearranges the film widely. Nine more had saddles whose filled level lay over r²SCAN's conduction edge or within 0.3 eV of it, and at least four of those ionised. Even with their electrons kept at the defect, the nine fell by 25% on average (17% in HSE06 at those structures), and two by over 75%. At the same structures, 31 r²SCAN barriers differed in VASP by 0.05 eV (root mean square; 6%). Against the RPA at the same structures, 36 barriers of defects with H were on average 12% lower in r²SCAN, and 7 to 8% in HSE06 and DD-PBE0, while HISS's scattered by 12%. For 24 of bare vacancies, the root mean square difference was 5% in HSE06 and DD-PBE0, 10% in r²SCAN and 14% in HISS.", "lab_check": "We found no measured barrier or rate that is known to be this defect's, so these values are unchecked. Models of films' anneals and transistors' drift that were built on like calculations have missed their tests against measurements.", "cell": {"atoms": "In24 Ga24 Zn24 O96", "side_Å": 13.77, "film's_density_g/cm³": 4.75}, "site": "cell 5, site 150 (In2Ga), an O that was chosen at random, apart from its cell's others", "charges": [{"charge": "+1", "start": {"vacant_O_site_in_the_perfect_film": {"Bader_charge_e": -1.29, "electron's_potential_energy_over_the_mean_at_O_eV": 0.25}, "hydrogen_is": "H on metal", "hydrogen": [{"nearest_O_Å": 2.592, "its_metals": "Ga at 1.65 Å (3 O), In at 1.97 Å (4 O)", "Bader_charge_e": -0.47}]}, "search": "36 relaxations at neighbouring places, 28 NEBs and 36 saddles", "hops": [{"hop": "from H on metal to a hydroxyl", "saddles_on_the_way": 2, "H_moves_Å": [2.63], "film's_change": {"furthest_move": "Ga by 1.01 Å", "move_over_0.5_Å": "1 Ga and 1 In", "bonds_broken": "1 Ga–O", "bonds_made": "2 Ga–O"}, "saddle": {"its_unstable_mode_moves_most": "H", "hydrogen": [{"nearest_O_Å": 1.445, "next_O_Å": 2.79, "between_those_O_Å": 3.69, "its_metals": "Ga at 1.73 Å (3 O), In at 2.44 Å (4 O)", "Bader_charge_e": -0.06}], "imaginary_wavenumber_cm⁻¹": 1182}, "end": {"hydrogen_is": "a hydroxyl", "hydrogen": [{"nearest_O_Å": 0.968, "next_O_Å": 2.48, "between_those_O_Å": 3.26, "Bader_charge_e": 0.58}], "trapped_electrons": {"of_the_highest_filled_level": "Ga with 3 O has 17% (and gains 0.73 e), In with 4 O has 8% (and gains 0.34 e), In with 4 O has 6% (and gains 0.23 e)", "closest_of_those_metals": "Ga–In at 2.77 Å, against 3.00 in the perfect film"}}, "end_over_the_start_eV": {"r²SCAN": -0.11, "HSE06": -0.14, "DD-PBE0": -0.08, "HISS": 0.02, "HSE06, relaxed": -0.15}, "barrier_eV": {"r²SCAN": 1.08, "HSE06": 1.12, "DD-PBE0": 1.29, "HISS": 1.46, "HSE06, relaxed": 1.12}, "barrier's_range_across_methods": {"eV": 0.38, "percent_of_their_mean": 31}, "zero-point_change_eV": -0.1, "rates": {"100 °C": {"prefactor_THz": 870.0, "log10_of_the_rate_per_second": {"r²SCAN": 0.4, "HSE06": -0.2, "DD-PBE0": -2.5, "HISS": -4.7, "HSE06, relaxed": -0.1}, "range_in_decades": 5.1, "H's_rate_over_D's": 3.3}, "250 °C": {"prefactor_THz": 290.0, "log10_of_the_rate_per_second": {"r²SCAN": 4.1, "HSE06": 3.7, "DD-PBE0": 2.0, "HISS": 0.4, "HSE06, relaxed": 3.7}, "range_in_decades": 3.6}, "400 °C": {"prefactor_THz": 190.0, "log10_of_the_rate_per_second": {"r²SCAN": 6.2, "HSE06": 5.9, "DD-PBE0": 4.6, "HISS": 3.4, "HSE06, relaxed": 5.9}, "range_in_decades": 2.8, "H's_rate_over_D's": 1.8}}}, {"hop": "from H on metal to a hydroxyl", "saddles_on_the_way": 1, "H_moves_Å": [2.22], "film's_change": {"furthest_move": "Ga by 0.41 Å"}, "saddle": {"its_unstable_mode_moves_most": "H", "hydrogen": [{"nearest_O_Å": 1.461, "its_metals": "Ga at 1.75 Å (3 O)", "Bader_charge_e": -0.03}], "atoms_within_3.5_Å_of_the_moving_H_xyz": "H 0.00 0.00 0.00; O -0.38 1.21 0.73; Ga 0.18 -0.12 -1.74; Ga -0.89 0.23 2.30; O 0.94 1.61 -1.71; In 0.19 -2.52 0.37; O -0.47 -1.52 2.09; O -1.51 -0.02 -2.42; Ga 0.66 2.82 0.29; Zn -2.44 1.99 0.82; O 1.53 -1.03 -2.77; In 2.96 -1.35 -1.13", "imaginary_wavenumber_cm⁻¹": 1248}, "end": {"hydrogen_is": "a hydroxyl", "hydrogen": [{"nearest_O_Å": 0.985, "next_O_Å": 1.85, "between_those_O_Å": 2.74, "Bader_charge_e": 0.6}], "trapped_electrons": {"of_the_highest_filled_level": "Ga with 3 O has 19% (and gains 0.72 e), In with 4 O has 14% (and gains 0.45 e)", "closest_of_those_metals": "Ga–In at 2.85 Å, against 3.64 in the perfect film"}}, "end_over_the_start_eV": {"r²SCAN": 0.01, "HSE06": 0.0, "DD-PBE0": 0.1, "HISS": 0.2, "HSE06, relaxed": 0.0}, "barrier_eV": {"r²SCAN": 1.11, "HSE06": 1.19, "DD-PBE0": 1.34, "HISS": 1.47, "HSE06, relaxed": 1.19}, "barrier's_range_across_methods": {"eV": 0.37, "percent_of_their_mean": 29}, "zero-point_change_eV": -0.09, "rates": {"100 °C": {"prefactor_THz": 600.0, "log10_of_the_rate_per_second": {"r²SCAN": -0.2, "HSE06": -1.3, "DD-PBE0": -3.3, "HISS": -5.1, "HSE06, relaxed": -1.3}, "range_in_decades": 5.0, "H's_rate_over_D's": 3.6}, "250 °C": {"prefactor_THz": 190.0, "log10_of_the_rate_per_second": {"r²SCAN": 3.6, "HSE06": 2.8, "DD-PBE0": 1.4, "HISS": 0.1, "HSE06, relaxed": 2.8}, "range_in_decades": 3.5}, "400 °C": {"prefactor_THz": 120.0, "log10_of_the_rate_per_second": {"r²SCAN": 5.8, "HSE06": 5.2, "DD-PBE0": 4.1, "HISS": 3.1, "HSE06, relaxed": 5.2}, "range_in_decades": 2.8, "H's_rate_over_D's": 1.8}}}, {"hop": "H moves among the metals", "saddles_on_the_way": 2, "H_moves_Å": [2.46], "film's_change": {"furthest_move": "O by 1.14 Å", "move_over_0.5_Å": "2 O and 1 Ga", "bonds_broken": "3 Zn–O", "bonds_made": "1 In–O, 1 Ga–O and 2 Zn–O"}, "saddle": {"its_unstable_mode_moves_most": "H", "hydrogen": [{"nearest_O_Å": 2.407, "its_metals": "Ga at 1.73 Å (4 O), Zn at 2.20 Å (4 O)", "Bader_charge_e": -0.46}], "atoms_within_3.5_Å_of_the_moving_H_xyz": "H 0.00 0.00 0.00; Ga 0.41 0.12 1.67; Zn -1.11 1.83 0.52; O 1.33 1.73 1.01; O -1.44 0.46 1.96; O 0.81 -1.69 1.80; O -0.31 -0.19 -2.84; In 1.36 -2.80 0.18; O -2.17 2.02 -1.06; Ga -1.53 1.24 -2.57; O 2.17 1.55 -2.18; Ga 1.41 0.24 -3.17", "imaginary_wavenumber_cm⁻¹": 204}, "end": {"hydrogen_is": "H on metal", "hydrogen": [{"nearest_O_Å": 2.408, "its_metals": "Zn at 1.67 Å (3 O), Ga at 1.95 Å (4 O)", "Bader_charge_e": -0.43}]}, "end_over_the_start_eV": {"r²SCAN": 1.87, "HSE06": 1.87, "DD-PBE0": 1.88, "HISS": 1.93, "HSE06, relaxed": 1.87}, "barrier's_range_across_methods": {"eV": 0.06, "percent_of_their_mean": 3}, "zero-point_change_eV": -0.02, "rates": {"100 °C": {"prefactor_THz": 66.0, "log10_of_the_rate_per_second": {"r²SCAN": -14.2, "HSE06": -13.9, "DD-PBE0": -13.7, "HISS": -14.5, "HSE06, relaxed": -14.0}, "range_in_decades": 0.8, "H's_rate_over_D's": 1.4}, "250 °C": {"prefactor_THz": 64.0, "log10_of_the_rate_per_second": {"r²SCAN": -6.2, "HSE06": -6.0, "DD-PBE0": -5.8, "HISS": -6.4, "HSE06, relaxed": -6.0}, "range_in_decades": 0.6, "H's_rate_over_D's": 1.3}, "400 °C": {"prefactor_THz": 63.0, "log10_of_the_rate_per_second": {"r²SCAN": -1.7, "HSE06": -1.6, "DD-PBE0": -1.5, "HISS": -1.9, "HSE06, relaxed": -1.6}, "range_in_decades": 0.4, "H's_rate_over_D's": 1.2}}}]}], "note_on_the_runs": "A run of rough relaxations has up to four, with the time of all and the steps of the longest.", "run_times": ["rough r²SCAN relaxations of a search, in our DFT code, 9 runs (168 atoms): 345 to 755 s each on 8 vCPUs (AMD EPYC).", "rough r²SCAN bands, with their saddles and descents, in our DFT code, 28 runs (168 atoms): 252 to 2,704 s each on 8 vCPUs (AMD EPYC).", "r²SCAN saddle search and single point, in our DFT code, 3 runs (168 atoms): 336 to 463 s each on 8 vCPUs (AMD EPYC).", "single points in HSE06, DD-PBE0, HISS, with the search for lower states, in our DFT code, 6 runs (168 atoms): 43 to 63 s each on one H200.", "HSE06 saddle search and single point, in our DFT code, 3 runs (168 atoms): 36 to 46 s each on one H200.", "r²SCAN relaxation and single point, in our DFT code, 3 runs (168 atoms): 261 to 350 s each on 8 vCPUs (AMD EPYC).", "HSE06 relaxation and single point, in our DFT code, 3 runs (168 atoms): 24 to 29 s each on one H200.", "the whole cell's rough r²SCAN force constants, by finite differences, in our DFT code, 4 runs (168 atoms): 204 to 266 s each on one H200."]}